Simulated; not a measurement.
{"series": "Wet etching by water, helped by NH₄⁺, with 3 further water molecules: Si(OH)₃ bound to N", "what_changes": "the group that leaves", "about": "These values are gathered from the members' own records, and the series may have further members that aren't given here. A pair of members is compared in the methods that have both. The methods disagree on it if two put it in opposite orders, each by more than any stated margin, and it's otherwise too close to tell if one is within that margin. Signs are counted likewise. A percentage is null where the mean size is within the margin. Agreement between methods doesn't show that they're right.", "quantities": [{"quantity": "the free-energy barrier at 25 °C, in kJ/mol, as the largest rise from the separate reactants, their complex or an intermediate", "methods_and_checks": ["Each cluster is a free molecule, whose name gives the bond that breaks after a dash, or as atoms 1 and 2 of its SMILES, and one step's rate isn't a film's etch rate. The functionals' values are def2-TZVPD single points by PySCF 2.15.1, in SMD water unless another continuum is named, on B3LYP-D4's structures, which a learned potential proposed, and with B3LYP-D4's vibrations. Any CCSD(T) is Psi4 1.11's DLPNO, with MP2's correction to the basis limit and ωB97M-V's solvation. The separate reactants are the cluster alone, and the etchant with its waters, each at 1 mol/L but for water, which is pure. Every method's barrier is along the path whose top is the lowest found by ωB97M-V, though it may start from a minimum beside that path, and every method's highest free energy is on that same path, which needn't be the lowest by the other methods. These calculations missed their check against measurements. ωB97M-V's barriers are 13 kJ/mol (17%) off on average for molecules in water, and order 49 of 53 clearly different pairs rightly, but its differences are about as far off as the measured ones are large. Against films' etch rates it's 27 kJ/mol (30%) off for Si, Ge and their compounds, and 44 (54%) too low for metals' oxides. It orders only 24 of 35 clear pairs of films rightly, and wrongly makes nitride faster than silica in dilute HF, and Ge slower than Si in H₂O₂.", "Water's own path also runs in such a bath, so a barrier above water's doesn't mean that this etchant slows the step."], "members": [{"member": "Si(OH)₃–NH₂", "note": "Associative. Its record lists a doubt.", "ωB97M-V": 46.2, "PBE0-D3(BJ)": 37.1, "r²SCAN-D4": 23.3, "LC-ωPBE-D3(BJ)": 44.9, "CCSD(T)": 54.7, "ωB97M-V in C-PCM": 48.6}, {"member": "Si(OH)₃–NHSiH₃", "note": "Associative.", "ωB97M-V": 79.6, "PBE0-D3(BJ)": 72.0, "r²SCAN-D4": 58.8, "LC-ωPBE-D3(BJ)": 79.5, "ωB97M-V in C-PCM": 81.9}, {"member": "Si(OH)₃–N(SiH₃)₂", "note": "Associative.", "ωB97M-V": 107.6, "PBE0-D3(BJ)": 102.1, "r²SCAN-D4": 89.5, "LC-ωPBE-D3(BJ)": 108.2, "ωB97M-V in C-PCM": 110.5}], "agreement": {"margin": 4.0, "all methods": {"on_each_member's_sign": {"agree": 3, "disagree": 0}, "on_each_pair's_order": {"agree": 3, "disagree": 0}}, "PBE0-D3(BJ) against ωB97M-V": {"on_each_member's_sign": {"agree": 3, "disagree": 0}, "on_each_pair's_order": {"agree": 3, "disagree": 0}, "mean_difference": -7.4, "mean_absolute_difference_as_percent_of_the_mean_size": 9.5, "mean_absolute_difference_in_changes_between_members_as_percent_of_their_mean_size": 5.9}, "r²SCAN-D4 against ωB97M-V": {"on_each_member's_sign": {"agree": 3, "disagree": 0}, "on_each_pair's_order": {"agree": 3, "disagree": 0}, "mean_difference": -20.6, "mean_absolute_difference_as_percent_of_the_mean_size": 26.5, "mean_absolute_difference_in_changes_between_members_as_percent_of_their_mean_size": 7.8}, "LC-ωPBE-D3(BJ) against ωB97M-V": {"on_each_member's_sign": {"agree": 3, "disagree": 0}, "on_each_pair's_order": {"agree": 3, "disagree": 0}, "mean_difference": -0.267, "mean_absolute_difference_as_percent_of_the_mean_size": 0.9, "mean_absolute_difference_in_changes_between_members_as_percent_of_their_mean_size": 3.1}, "ωB97M-V in C-PCM against ωB97M-V": {"on_each_member's_sign": {"agree": 3, "disagree": 0}, "on_each_pair's_order": {"agree": 3, "disagree": 0}, "mean_difference": 2.53, "mean_absolute_difference_as_percent_of_the_mean_size": 3.3, "mean_absolute_difference_in_changes_between_members_as_percent_of_their_mean_size": 1.0}}}, {"quantity": "the path's highest free energy above the separate reactants at 25 °C, in kJ/mol", "methods_and_checks": ["Each cluster is a free molecule, whose name gives the bond that breaks after a dash, or as atoms 1 and 2 of its SMILES, and one step's rate isn't a film's etch rate. The functionals' values are def2-TZVPD single points by PySCF 2.15.1, in SMD water unless another continuum is named, on B3LYP-D4's structures, which a learned potential proposed, and with B3LYP-D4's vibrations. Any CCSD(T) is Psi4 1.11's DLPNO, with MP2's correction to the basis limit and ωB97M-V's solvation. The separate reactants are the cluster alone, and the etchant with its waters, each at 1 mol/L but for water, which is pure. Every method's barrier is along the path whose top is the lowest found by ωB97M-V, though it may start from a minimum beside that path, and every method's highest free energy is on that same path, which needn't be the lowest by the other methods. These calculations missed their check against measurements. ωB97M-V's barriers are 13 kJ/mol (17%) off on average for molecules in water, and order 49 of 53 clearly different pairs rightly, but its differences are about as far off as the measured ones are large. Against films' etch rates it's 27 kJ/mol (30%) off for Si, Ge and their compounds, and 44 (54%) too low for metals' oxides. It orders only 24 of 35 clear pairs of films rightly, and wrongly makes nitride faster than silica in dilute HF, and Ge slower than Si in H₂O₂.", "Water's own path also runs in such a bath, so a barrier above water's doesn't mean that this etchant slows the step."], "members": [{"member": "Si(OH)₃–NH₂", "ωB97M-V": 46.2, "PBE0-D3(BJ)": 37.1, "r²SCAN-D4": 23.3, "LC-ωPBE-D3(BJ)": 44.9, "CCSD(T)": 54.7, "ωB97M-V in C-PCM": 48.6}, {"member": "Si(OH)₃–NHSiH₃", "ωB97M-V": 79.6, "PBE0-D3(BJ)": 72.0, "r²SCAN-D4": 58.8, "LC-ωPBE-D3(BJ)": 79.5, "ωB97M-V in C-PCM": 81.9}, {"member": "Si(OH)₃–N(SiH₃)₂", "ωB97M-V": 107.6, "PBE0-D3(BJ)": 102.1, "r²SCAN-D4": 89.5, "LC-ωPBE-D3(BJ)": 108.2, "ωB97M-V in C-PCM": 110.5}], "agreement": {"margin": 4.0, "all methods": {"on_each_member's_sign": {"agree": 3, "disagree": 0}, "on_each_pair's_order": {"agree": 3, "disagree": 0}}, "PBE0-D3(BJ) against ωB97M-V": {"on_each_member's_sign": {"agree": 3, "disagree": 0}, "on_each_pair's_order": {"agree": 3, "disagree": 0}, "mean_difference": -7.4, "mean_absolute_difference_as_percent_of_the_mean_size": 9.5, "mean_absolute_difference_in_changes_between_members_as_percent_of_their_mean_size": 5.9}, "r²SCAN-D4 against ωB97M-V": {"on_each_member's_sign": {"agree": 3, "disagree": 0}, "on_each_pair's_order": {"agree": 3, "disagree": 0}, "mean_difference": -20.6, "mean_absolute_difference_as_percent_of_the_mean_size": 26.5, "mean_absolute_difference_in_changes_between_members_as_percent_of_their_mean_size": 7.8}, "LC-ωPBE-D3(BJ) against ωB97M-V": {"on_each_member's_sign": {"agree": 3, "disagree": 0}, "on_each_pair's_order": {"agree": 3, "disagree": 0}, "mean_difference": -0.267, "mean_absolute_difference_as_percent_of_the_mean_size": 0.9, "mean_absolute_difference_in_changes_between_members_as_percent_of_their_mean_size": 3.1}, "ωB97M-V in C-PCM against ωB97M-V": {"on_each_member's_sign": {"agree": 3, "disagree": 0}, "on_each_pair's_order": {"agree": 3, "disagree": 0}, "mean_difference": 2.53, "mean_absolute_difference_as_percent_of_the_mean_size": 3.3, "mean_absolute_difference_in_changes_between_members_as_percent_of_their_mean_size": 1.0}}}]}